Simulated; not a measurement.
{"property": "binding of a point defect to a dislocation", "host": "Mo", "host_structure": "bcc", "dislocation": "1/2⟨111⟩ edge dislocation", "burgers_vector": "1/2⟨111⟩, 2.71 Å long", "line": "⟨112⟩", "glide_plane": "{110}", "defect": "Re in place of Mo", "series": ["Substitutes for Mo, and its vacancy, at the 1/2⟨111⟩ edge dislocation in Mo, by defect", "Re in place of Mo at the dislocations of Mo, by dislocation", "Substitutional Re at the 1/2⟨111⟩ edge dislocation in bcc elements, by host"], "definition": "The defect's energy in the perfect crystal less that at its best place found at the core, each over the same cell without it, so that a positive value means attraction. The defect is defined by the atoms added and removed, and may take any shape.", "cell": "A periodic cell of 609 atoms, 7.7 Å long along the line, has two straight dislocations of opposite sign. Each lies 24 Å from the nearest other, and the cell was strained to cancel its mean normal stresses across the line, which leaves shear stresses of up to 0.1 GPa. One dislocation takes the defect.", "method": "Plane-wave PAW DFT in our DFT code, at 0 K, with no vibrations or spin–orbit coupling. Every run has a cutoff of 330 eV (the middle of its fade, and below the program's default for many elements) and Gaussian smearing of 0.25 eV. PBEsol relaxed the structures, at its own lattice. The values in r²SCAN and RPBE are single points on those, scaled to each one's own volume. Each supercell's energy follows our DFT code's search for lower electronic states, magnetic ones included. The reference is a perfect supercell of 216 atoms with the same length along the line. Forces are under 0.02 eV/Å, with the atoms over 11 Å across the line from the defect held, on a 1×1×2 k-mesh that is shifted by a quarter step. Half-shifted meshes of 2×2×8 and 3×3×8 in the two cells, run from the same moments with no new search, change PBEsol's binding by -0.02 eV, which is added to each method's value. They also decide between places within 0.08 eV.", "search": "At the core the learned potential PET-MAD made 48 relaxations, from unlike sites and from random leaps. DFT relaxed 6 structures: the lowest of those and some sites picked for their strain or bonding. The perfect crystal was searched likewise, with 1 in DFT.", "known_errors": "This kind of calculation narrowly missed its check against measurements. r²SCAN gave 9 of 13 bindings within a factor of 1.5 (median error 18%), while H in Al, N in Fe, O in Ta and Ag in Al were 36 to 70% too weak. Differences between like cases had 13 of 16 signs right, but a median error of 53%, where 50% was allowed. That covers only the hosts Al, Fe, Ni, Cu, Ag, Ta and W. In a test with embedded-atom potentials, this cell bound a vacancy 6% more strongly in W and 2% more strongly in Fe than a cell over twice as wide. In 5 DFT repeats, a line at least half as long again changed the binding by 0.015 eV (3%) on average. In 11 random cases, a search twice as wide and from another seed changed none by over 0.03 eV (3%). On nine bindings in Al, Cu, Mo and W, eight of them in smaller cells, r²SCAN in VASP differed by 0.012 eV (2%) on average, and by at most 0.035 eV (9%). On 27 in Al, Nb and Ta it differed by 0.029 eV (4%) on average, and most for Fe, whose moments differed too: by 0.12 eV (14%) in Ta, and by 0.23 eV in Nb, where our DFT code found no binding. In 58 tests of r²SCAN, PBEsol and RPBE on small cells, these settings gave forces within 0.5% of those at 600 eV with the default cores.", "binding_energy_eV": {"PBEsol": 0.28, "r²SCAN": 0.3, "RPBE": 0.29}, "agreement": "All find attraction. They span 0.02 eV, or 7% of their mean size.", "by_place": {"about": "PBEsol's binding at each unlike place that it relaxed, on the relaxations' mesh, plus the finer meshes' change of the best place's binding. So the other rows can be 0.1 eV off.", "columns": ["x from the core's middle (Å)", "y", "the clean site's volume (% over the crystal's)", "nearest atoms", "binding (eV)"], "rows": [[-0.2, -0.7, -3.3, "12 Mo at 2.46–3.05 Å", 0.28], [0.6, -0.7, -3.4, "12 Mo at 2.45–3.05 Å", 0.26], [-1.8, -0.6, -2.7, "11 Mo at 2.45–3.04 Å", 0.19], [-0.2, -2.9, -4.9, "14 Mo at 2.59–3.10 Å", 0.08], [-4.7, -13.9, 0.0, "14 Mo at 2.70–3.13 Å", 0.0, "between the dislocations"], [0.4, 1.8, 15.5, "10 Mo at 2.58–3.22 Å", -0.1]]}, "structures_in_PBEsol": {"about": "Of the main states. Atoms are given in Å from the guest, with z along the line, and at the core y normal to {110}. The crystal's nearest neighbours are 2.71 Å apart. A Löwdin charge depends on its basis, and suits only a comparison of the two places.", "clean_core": {"atoms_unlike_the_crystal's_by_common_neighbour_analysis_in_7.67_ang_of_line": {"other": 12}}, "at_the_core": {"ang_from_the_core's_middle": 0.7, "side": "the extra half-plane's (compressed)", "clean_site's_Voronoi_volume_percent_over_the_crystal's": -3.3, "nearest_atoms": "12 Mo at 2.46–3.05 Å", "ang_off_its_site": 0.03, "host_atoms_that_moved_over_0.3_bonds": 0, "Lowdin_charge_e": 0.14, "moment_added_to_the_cell_muB": 0.0, "atoms": ["Re 0.00 0.00 0.00", "Mo 2.46 0.13 0.07", "Mo -2.46 0.16 -0.06", "Mo 0.85 -2.19 -1.27", "Mo -0.87 -2.18 1.28", "Mo -0.81 0.04 -2.59", "Mo 0.80 0.03 2.59", "Mo 0.58 2.38 1.28", "Mo -0.66 2.38 -1.28", "Mo 1.63 0.07 -2.48", "Mo -1.63 0.09 2.49", "Mo -1.73 -2.15 -1.28", "Mo 1.71 -2.16 1.29", "Mo 2.68 2.46 -1.23", "Mo -2.73 2.48 1.24"]}, "in_the_perfect_crystal": {"nearest_atoms": "14 Mo at 2.71–3.12 Å", "ang_off_its_site": 0.0, "host_atoms_that_moved_over_0.3_bonds": 0, "Lowdin_charge_e": 0.18, "moment_added_to_the_cell_muB": 0.0, "atoms": ["Re 0.00 0.00 0.00", "Mo -0.90 -2.21 1.28", "Mo 2.71 0.00 0.00", "Mo 0.90 -2.21 -1.28", "Mo -2.71 0.00 0.00", "Mo -0.90 2.21 1.28", "Mo 0.90 2.21 -1.28", "Mo 0.90 0.00 2.56", "Mo -0.90 0.00 -2.56", "Mo -1.80 0.00 2.54", "Mo 1.80 0.00 -2.54", "Mo 1.80 -2.21 1.27", "Mo -1.80 2.21 -1.28", "Mo -1.80 -2.21 -1.28", "Mo 1.80 2.21 1.27"]}}, "run_times": ["PBEsol relaxation of the host alone in the dipole's cell, with a search for lower electronic states, in our DFT code (609 atoms): 185 s on one H200.", "a search of a defect's sites and shapes, with the learned potential PET-MAD, 2 runs (216 to 609 atoms): 46 to 80 s each on 16 vCPUs (Intel Xeon).", "PBEsol relaxation of the defect in the dipole's cell, with a search for lower electronic states, in our DFT code, 5 runs (609 atoms): 163 to 173 s each on one H200.", "PBEsol relaxation of the defect in the dipole's cell, with a search for lower electronic states, in our DFT code (609 atoms): 155 s on one H100.", "PBEsol single point of the host alone in the dipole's cell, on a finer mesh, in our DFT code (609 atoms): 98 s on one H100.", "PBEsol single point of the defect in the dipole's cell, on a finer mesh, in our DFT code, 2 runs (609 atoms): 81 to 82 s each on one H200.", "r²SCAN single point of the defect in the dipole's cell, with a search for lower electronic states, in our DFT code (609 atoms): 349 s on one H200.", "r²SCAN single point of the host alone in the dipole's cell, with a search for lower electronic states, in our DFT code (609 atoms): 339 s on one H100.", "RPBE single point of the defect in the dipole's cell, with a search for lower electronic states, in our DFT code (609 atoms): 149 s on one H200.", "RPBE single point of the host alone in the dipole's cell, with a search for lower electronic states, in our DFT code (609 atoms): 151 s on one H200.", "PBEsol relaxation of the host alone in the perfect supercell, with a search for lower electronic states, in our DFT code (216 atoms): 730 s on 16 vCPUs (AMD EPYC).", "PBEsol relaxation of the defect in the perfect supercell, with a search for lower electronic states, in our DFT code (216 atoms): 1,427 s on 16 vCPUs (AMD EPYC).", "PBEsol single point of the host alone in the perfect supercell, on a finer mesh, in our DFT code (216 atoms): 25 s on one H200.", "PBEsol single point of the defect in the perfect supercell, on a finer mesh, in our DFT code (216 atoms): 29 s on one H200.", "r²SCAN single point of the defect in the perfect supercell, with a search for lower electronic states, in our DFT code (216 atoms): 2,441 s on 16 vCPUs (AMD EPYC).", "r²SCAN single point of the host alone in the perfect supercell, with a search for lower electronic states, in our DFT code (216 atoms): 1,361 s on 16 vCPUs (AMD EPYC).", "RPBE single point of the defect in the perfect supercell, with a search for lower electronic states, in our DFT code (216 atoms): 1,219 s on 16 vCPUs (Intel Xeon).", "RPBE single point of the host alone in the perfect supercell, with a search for lower electronic states, in our DFT code (216 atoms): 723 s on 16 vCPUs (AMD EPYC)."]}